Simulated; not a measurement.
{"property": "energy of slip along a plane", "host": "NiSi2", "host_structure": "fluorite-type", "slip": "slip by [1 0 0] on (0 0 1)", "condition": "−3% of normal strain", "series": ["The slip by [1 0 0] on (0 0 1) in fluorite-type NiSi2, by normal strain"], "definition": "It's the generalised stacking-fault energy: the excess over the perfect crystal, for each unit of area, as the crystal above a plane slips on that below. Its highest value is the unstable fault energy, and isn't a dislocation's Peierls barrier. On the straight path the atoms and the cell relax only along the normal. Its second half mirrors its first. On the free path they also relax sideways, at right angles to the vector. No atom relaxes along the vector, and the plane keeps its smallest cell, so a lower route may exist. Where the plane has unlike gaps between its layers of atoms, the curve is for one of them, which the structure shows. The strain lies along the normal, with the plane's lattice held. Every functional's energy is at r²SCAN's constant normal stress, and counts the work done against that, which is most of the strain's effect, so their agreement on it says little.", "method": "r²SCAN, with plane waves and PAW, in a leaning periodic cell of 24 atoms with no vacuum, and one slip plane in its 21 Å. The learned potential PET-MAD mapped 187 shifts, up to 1.9 Å to either side of the straight path, in the unstrained neutral crystal. Its lowest route gave the free path's starts. The plane waves faded out smoothly about a cutoff of 480 eV, with Gaussian smearing of 0.2 eV, and energies are taken to zero width. It was relaxed on 9×9×2 k-points, and its energy is on 15×15×2. The DFT code's search for lower electronic states ran on each final structure, and included magnetic ones. PBEsol, RPBE and LDA repeated the highest points as single points on r²SCAN's structures, at 360, 360 and 360 eV. The structures were scaled by 1.001 for PBEsol, 1.017 for RPBE and 0.993 for LDA, which brings the pure host to that functional's own volume. There is no spin–orbit coupling, and no vibration or temperature. Neighbours are listed out to 2.85 Å, or to 1.22 times the nearest one's distance if that is more.", "known_errors": "The energy of slip hasn't been checked against measurements. Cells half as long again moved six curves' tops by 0.3% on average. A search on a wider grid, with about four times the points, found no lower unbroken path for any of 20 curves drawn at random. The effect of strain or of carriers hasn't been checked against measurements.", "geometry_r2SCAN": {"vector_in_the_printed_cells_ang": [3.809, 3.809, 0.0], "its_length_ang": 5.386, "gap_between_the_atomic_planes_ang": 1.306}, "straight_path": {"highest_energy_mJ_per_m2": {"r2SCAN": 1897, "PBEsol": 1729, "RPBE": 1603, "LDA": 1766}, "agreement": "The methods agree on the sign. They span 294, or 17% of their mean size.", "its_share_of_the_vector": 0.38, "steepest_slope_r2SCAN_GPa": 19.71, "curve_r2SCAN": {"share_of_the_vector": [0.062, 0.125, 0.188, 0.25, 0.312, 0.375, 0.438, 0.5], "energy_mJ_per_m2": [394, 1019, 1421, 1661, 1823, 1897, 1626, 1356], "restoring_stress_GPa": [19.39, 15.41, 8.95, 5.56, 3.93, -1.47, -12.2, 0.0], "expansion_along_the_normal_ang": [0.09, 0.25, 0.35, 0.4, 0.37, 0.24, 0.03, -0.02], "shortest_distance_across_the_plane_ang": ["Ni–Si 2.20", "Ni–Si 2.20", "Ni–Si 2.23", "Ni–Si 2.25", "Ni–Si 2.26", "Ni–Si 2.24", "Ni–Si 2.19", "Ni–Si 2.31"]}, "at_the_highest_point_r2SCAN": {"on_the_coarser_mesh_mJ_per_m2": 1865, "nearest_inequivalent_atoms": [{"element": "Ni", "height_ang": -3.35, "neighbours_ang": "4 Si at 2.289, 4 Si at 2.337", "bader_charge_e": -1.12}, {"element": "Si", "height_ang": -2.0, "neighbours_ang": "2 Ni at 2.237, 2 Ni at 2.337, 1 Si at 2.626, 4 Si at 2.693", "bader_charge_e": 0.68}, {"element": "Ni", "height_ang": -0.83, "neighbours_ang": "6 Si at 2.236", "bader_charge_e": -1.03}, {"element": "Si", "height_ang": 0.83, "neighbours_ang": "1 Ni at 2.235, 2 Ni at 2.334, 1 Si at 2.635, 4 Si at 2.693", "bader_charge_e": 0.28}, {"element": "Ni", "height_ang": 2.17, "neighbours_ang": "4 Si at 2.298, 4 Si at 2.334", "bader_charge_e": -0.93}, {"element": "Si", "height_ang": 3.46, "neighbours_ang": "2 Ni at 2.298, 2 Ni at 2.313, 1 Si at 2.613, 1 Si at 2.635, 4 Si at 2.693", "bader_charge_e": 0.56}], "cell_ang": [[3.809, 0.0, 0.0], [0.0, 3.809, 0.0], [1.428, 1.428, 21.133]], "atoms_ang": ["Si 3.809 1.904 0.638", "Si 1.904 3.809 0.638", "Ni 1.904 1.904 1.938", "Si 1.904 3.809 3.245", "Si 3.809 1.904 3.245", "Ni 3.809 3.809 4.537", "Si 3.809 1.904 5.855", "Si 1.904 3.809 5.855", "Ni 1.904 1.904 7.126", "Si 1.904 3.809 8.481", "Si 3.809 1.904 8.481", "Ni 3.809 3.809 9.655", "Si 1.428 3.333 11.307", "Si 3.333 1.428 11.307", "Ni 3.333 3.333 12.655", "Si 3.333 1.428 13.942", "Si 1.428 3.333 13.942", "Ni 1.428 1.428 15.255", "Si 1.428 3.333 16.555", "Si 3.333 1.428 16.555", "Ni 3.333 3.333 17.866", "Si 3.333 1.428 19.164", "Si 1.428 3.333 19.164", "Ni 1.428 1.428 20.470"]}}, "free_path": {"highest_energy_mJ_per_m2": {"r2SCAN": 1720, "PBEsol": 1580, "RPBE": 1458, "LDA": 1604}, "agreement": "The methods agree on the sign. They span 262, or 16% of their mean size.", "its_share_of_the_vector": 0.31, "curve_r2SCAN": {"share_of_the_vector": [0.062, 0.125, 0.188, 0.25, 0.312, 0.375, 0.438, 0.5, 0.562, 0.625, 0.688, 0.75, 0.812, 0.875, 0.938], "energy_mJ_per_m2": [328, 914, 1337, 1598, 1720, 1603, 1337, 1361, 1337, 1603, 1720, 1598, 1337, 914, 329], "restoring_stress_GPa": [16.99, 15.42, 9.82, 5.56, 1.34, -8.87, -3.26, -0.01, 3.3, 8.92, -1.33, -5.56, -9.83, -15.41, -17.0], "expansion_along_the_normal_ang": [0.06, 0.2, 0.29, 0.32, 0.24, 0.04, -0.04, -0.02, -0.04, 0.04, 0.24, 0.32, 0.29, 0.2, 0.06], "move_to_the_side_ang": [0.0, 0.0, 0.0, 0.0, 0.0, 0.0, 0.0, 0.0, 0.0, 0.0, 0.0, 0.0, 0.0, 0.0, 0.0], "shortest_distance_across_the_plane_ang": ["Ni–Si 2.22", "Ni–Si 2.22", "Ni–Si 2.24", "Ni–Si 2.25", "Ni–Si 2.24", "Ni–Si 2.19", "Ni–Si 2.22", "Ni–Si 2.31", "Ni–Si 2.22", "Ni–Si 2.18", "Ni–Si 2.24", "Ni–Si 2.25", "Ni–Si 2.23", "Ni–Si 2.22", "Ni–Si 2.22"]}, "at_the_highest_point_r2SCAN": {"on_the_coarser_mesh_mJ_per_m2": 1692, "nearest_inequivalent_atoms": [{"element": "Ni", "height_ang": -3.37, "neighbours_ang": "4 Si at 2.281, 2 Si at 2.343, 2 Si at 2.352", "bader_charge_e": -1.13}, {"element": "Si", "height_ang": -2.0, "neighbours_ang": "1 Ni at 2.230, 1 Ni at 2.239, 1 Ni at 2.343, 1 Ni at 2.352, 1 Si at 2.629, 1 Si at 2.676, 2 Si at 2.693, 1 Si at 2.710", "bader_charge_e": 0.67}, {"element": "Ni", "height_ang": -0.83, "neighbours_ang": "2 Si at 2.229, 4 Si at 2.240", "bader_charge_e": -1.03}, {"element": "Si", "height_ang": 0.83, "neighbours_ang": "1 Ni at 2.241, 1 Ni at 2.284, 1 Ni at 2.431, 1 Si at 2.436, 1 Si at 2.654, 2 Si at 2.705", "bader_charge_e": 0.29}, {"element": "Ni", "height_ang": 2.21, "neighbours_ang": "4 Si at 2.283, 2 Si at 2.290, 2 Si at 2.431", "bader_charge_e": -0.96}, {"element": "Si", "height_ang": 3.48, "neighbours_ang": "1 Ni at 2.282, 1 Ni at 2.290, 1 Ni at 2.313, 1 Ni at 2.320, 1 Si at 2.610, 1 Si at 2.654, 1 Si at 2.680, 2 Si at 2.693, 1 Si at 2.706", "bader_charge_e": 0.58}], "cell_ang": [[3.809, 0.0, 0.0], [0.0, 3.809, 0.0], [1.191, 1.19, 21.141]], "atoms_ang": ["Si 3.810 1.903 0.693", "Si 1.906 3.807 0.693", "Ni 1.906 1.903 1.992", "Si 1.905 3.808 3.300", "Si 3.811 1.902 3.300", "Ni 3.810 3.807 4.588", "Si 3.810 1.903 5.909", "Si 1.906 3.807 5.909", "Ni 1.906 1.903 7.165", "Si 1.912 3.801 8.538", "Si 3.804 1.909 8.538", "Ni 3.810 3.807 9.707", "Si 1.283 3.002 11.360", "Si 3.005 1.280 11.360", "Ni 3.096 3.093 12.746", "Si 3.101 1.184 14.011", "Si 1.187 3.097 14.011", "Ni 1.192 1.188 15.329", "Si 1.192 3.092 16.620", "Si 3.096 1.189 16.620", "Ni 3.096 3.093 17.932", "Si 3.097 1.188 19.228", "Si 1.192 3.093 19.228", "Ni 1.192 1.188 20.533"]}}, "perfect_crystal_r2SCAN": {"space_group": "Fm-3m (225)", "unstrained_cell_to_which_the_indices_refer": {"a_ang": 5.386, "b_ang": 5.386, "c_ang": 5.386, "alpha": 90.0, "beta": 90.0, "gamma": 90.0}, "bulk_modulus_at_fixed_shape_and_sites_GPa": 162, "stress_xx_yy_zz_GPa_tension_positive": [-4.8, -4.8, -6.6], "atoms": [{"element": "Si", "neighbours_ang": "4 Ni at 2.309, 2 Si at 2.612, 4 Si at 2.693", "bader_charge_e": 0.55}, {"element": "Ni", "neighbours_ang": "8 Si at 2.309", "bader_charge_e": -1.1}]}, "run_times": ["r²SCAN relaxation of the perfect crystal, in the DFT code (3 atoms): 17 s on 8 vCPUs (AMD EPYC).", "a search of paths of slip on the learned potential PET-MAD (15 atoms): 38 s on 16 vCPUs (AMD EPYC).", "r²SCAN single points of the perfect crystal, in the DFT code (24 atoms): 199 s on 8 vCPUs (AMD EPYC).", "r²SCAN relaxations and single points along a slip, in the DFT code, 3 runs (24 atoms): 586 to 12,954 s each on 16 vCPUs (AMD EPYC 9755, Intel Xeon 6975P-C, Intel Xeon Platinum 8259CL).", "PBEsol search for the perfect crystal's volume, in the DFT code (3 atoms): 7 s on 8 vCPUs (AMD EPYC).", "PBEsol single points on r²SCAN's structures, in the DFT code (24 atoms): 309 s on 16 vCPUs (AMD EPYC 9755).", "RPBE search for the perfect crystal's volume, in the DFT code (3 atoms): 8 s on 8 vCPUs (AMD EPYC).", "RPBE single points on r²SCAN's structures, in the DFT code (24 atoms): 257 s on 16 vCPUs (Intel Xeon).", "LDA search for the perfect crystal's volume, in the DFT code (3 atoms): 5 s on 8 vCPUs (AMD EPYC).", "LDA single points on r²SCAN's structures, in the DFT code (24 atoms): 250 s on 16 vCPUs (AMD EPYC 9755)."]}